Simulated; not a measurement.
{"series": "Selective deposition: Hf(NMe₂)₄ [tetrakis(dimethylamido)hafnium] on a layer of BuCCH [1-hexyne] on each surface", "what_changes": "the surface", "about": "These values are gathered from the members' own records, and the series may have further members that aren't given here. A pair of members is compared in the methods that have both. The methods disagree on it if two put it in opposite orders, each by more than any stated margin, and it's otherwise too close to tell if one is within that margin. Signs are counted likewise. A percentage is null where the mean size is within the margin. Agreement between methods doesn't show that they're right.", "quantities": [{"quantity": "the whole precursor's adsorption energy on the full layer, in eV", "methods_and_checks": ["Plane-wave PAW DFT on slabs in the DFT code. Learned potentials proposed the structures, r²SCAN+rVV10 converged them, and any other method is a single point on those. Energies have no zero-point terms. Each member has the fastest of its searched reactions, by transition-state theory at 250 °C and 10 Pa, so the sort can change along the series. A product can fall back until its by-product leaves, or until a further step uses it up, which is assumed to take a second. An H atom that splits off an arriving molecule on a metal is assumed not to return. The layer is one packing in a small periodic cell, on an ideal slab, and a missing molecule repeats in every cell. A real layer has a range of gaps, and boundaries and dirt, and can spread aside to make room. A co-reactant can also change it, as by hydrolysing a silane's remaining ligands. So these numbers don't say whether a real film grows. No barrier in a layer has been checked against a measurement. Forty cases on layers were searched again, from another seed and with twice the effort. In r²SCAN+rVV10, 76 bound states moved by 0.06 eV on average (5% of the binding), and three were lower by 0.2 to 0.9 eV. 126 reactions' tops moved by 0.15 eV (13% of their mean distance from the gas's level): 12 were lower by 0.2 to 1.3 eV, and 14 higher by 0.2 to 1.0. So the fastest rate at 250 °C moved over a hundredfold on 17 of 75 faces. Both searches share their potentials and their rules for sites, and can miss the same path. These are calculated steps on ideal slabs, and no forecast of whether or where a film grows, even where the methods agree. A rule that we built on such steps called 22 of 50 published cases of selective deposition rightly (44%), where always saying “no selectivity” gets 25."], "members": [{"member": "amorphous HfO₂ with 6.7 OH per nm²", "r²SCAN+rVV10": -0.79, "rev-vdW-DF2": -0.69, "optB88-vdW": -1.07, "HSE06-D3(BJ)": -0.78, "ωB97M-V": -0.88}, {"member": "bare W(110)", "r²SCAN+rVV10": -0.66, "rev-vdW-DF2": -0.55, "optB88-vdW": -0.85}]}, {"quantity": "the energy of the fastest reaction's top on the full layer, from the reactants, in eV", "methods_and_checks": ["Plane-wave PAW DFT on slabs in the DFT code. Learned potentials proposed the structures, r²SCAN+rVV10 converged them, and any other method is a single point on those. Energies have no zero-point terms. Each member has the fastest of its searched reactions, by transition-state theory at 250 °C and 10 Pa, so the sort can change along the series. A product can fall back until its by-product leaves, or until a further step uses it up, which is assumed to take a second. An H atom that splits off an arriving molecule on a metal is assumed not to return. The layer is one packing in a small periodic cell, on an ideal slab, and a missing molecule repeats in every cell. A real layer has a range of gaps, and boundaries and dirt, and can spread aside to make room. A co-reactant can also change it, as by hydrolysing a silane's remaining ligands. So these numbers don't say whether a real film grows. No barrier in a layer has been checked against a measurement. Forty cases on layers were searched again, from another seed and with twice the effort. In r²SCAN+rVV10, 76 bound states moved by 0.06 eV on average (5% of the binding), and three were lower by 0.2 to 0.9 eV. 126 reactions' tops moved by 0.15 eV (13% of their mean distance from the gas's level): 12 were lower by 0.2 to 1.3 eV, and 14 higher by 0.2 to 1.0. So the fastest rate at 250 °C moved over a hundredfold on 17 of 75 faces. Both searches share their potentials and their rules for sites, and can miss the same path. These are calculated steps on ideal slabs, and no forecast of whether or where a film grows, even where the methods agree. A rule that we built on such steps called 22 of 50 published cases of selective deposition rightly (44%), where always saying “no selectivity” gets 25."], "members": [{"member": "amorphous HfO₂ with 6.7 OH per nm²", "note": "Hf(NMe₂)₄ → HfC₈H₂₄N₄(H)*, with what it took from the face in brackets. Its product has a HfC₈H₂₅N₄ with no bond to the face or the layer. Whether that would stay wasn't calculated. Somewhere on its path inhibitors have moved across the face, with no barrier calculated for that. Somewhere on its path other bonds changed too, or an inhibitor was pushed up.", "r²SCAN+rVV10": 1.92, "rev-vdW-DF2": 2.32, "optB88-vdW": 1.8, "HSE06-D3(BJ)": 2.22, "ωB97M-V": 1.58}, {"member": "bare W(110)", "note": "Hf(NMe₂)₄ → C₈H₂₃HfN₄* + H*, by C–H scission. Its top is a constrained structure, and no saddle.", "r²SCAN+rVV10": 4.02, "rev-vdW-DF2": 4.56, "optB88-vdW": 4.26}]}, {"quantity": "the whole precursor's adsorption energy on the layer with one molecule missing, in eV", "methods_and_checks": ["Plane-wave PAW DFT on slabs in the DFT code. Learned potentials proposed the structures, r²SCAN+rVV10 converged them, and any other method is a single point on those. Energies have no zero-point terms. Each member has the fastest of its searched reactions, by transition-state theory at 250 °C and 10 Pa, so the sort can change along the series. A product can fall back until its by-product leaves, or until a further step uses it up, which is assumed to take a second. An H atom that splits off an arriving molecule on a metal is assumed not to return. The layer is one packing in a small periodic cell, on an ideal slab, and a missing molecule repeats in every cell. A real layer has a range of gaps, and boundaries and dirt, and can spread aside to make room. A co-reactant can also change it, as by hydrolysing a silane's remaining ligands. So these numbers don't say whether a real film grows. No barrier in a layer has been checked against a measurement. Forty cases on layers were searched again, from another seed and with twice the effort. In r²SCAN+rVV10, 76 bound states moved by 0.06 eV on average (5% of the binding), and three were lower by 0.2 to 0.9 eV. 126 reactions' tops moved by 0.15 eV (13% of their mean distance from the gas's level): 12 were lower by 0.2 to 1.3 eV, and 14 higher by 0.2 to 1.0. So the fastest rate at 250 °C moved over a hundredfold on 17 of 75 faces. Both searches share their potentials and their rules for sites, and can miss the same path. These are calculated steps on ideal slabs, and no forecast of whether or where a film grows, even where the methods agree. A rule that we built on such steps called 22 of 50 published cases of selective deposition rightly (44%), where always saying “no selectivity” gets 25."], "members": [{"member": "amorphous HfO₂ with 6.7 OH per nm²", "r²SCAN+rVV10": -0.83, "rev-vdW-DF2": -0.69, "optB88-vdW": -1.14, "HSE06-D3(BJ)": -0.83, "ωB97M-V": -1.0}, {"member": "bare W(110)", "r²SCAN+rVV10": -0.59, "rev-vdW-DF2": -0.48, "optB88-vdW": -0.76}]}, {"quantity": "the energy of the fastest reaction's top on the layer with one molecule missing, from the reactants, in eV", "methods_and_checks": ["Plane-wave PAW DFT on slabs in the DFT code. Learned potentials proposed the structures, r²SCAN+rVV10 converged them, and any other method is a single point on those. Energies have no zero-point terms. Each member has the fastest of its searched reactions, by transition-state theory at 250 °C and 10 Pa, so the sort can change along the series. A product can fall back until its by-product leaves, or until a further step uses it up, which is assumed to take a second. An H atom that splits off an arriving molecule on a metal is assumed not to return. The layer is one packing in a small periodic cell, on an ideal slab, and a missing molecule repeats in every cell. A real layer has a range of gaps, and boundaries and dirt, and can spread aside to make room. A co-reactant can also change it, as by hydrolysing a silane's remaining ligands. So these numbers don't say whether a real film grows. No barrier in a layer has been checked against a measurement. Forty cases on layers were searched again, from another seed and with twice the effort. In r²SCAN+rVV10, 76 bound states moved by 0.06 eV on average (5% of the binding), and three were lower by 0.2 to 0.9 eV. 126 reactions' tops moved by 0.15 eV (13% of their mean distance from the gas's level): 12 were lower by 0.2 to 1.3 eV, and 14 higher by 0.2 to 1.0. So the fastest rate at 250 °C moved over a hundredfold on 17 of 75 faces. Both searches share their potentials and their rules for sites, and can miss the same path. These are calculated steps on ideal slabs, and no forecast of whether or where a film grows, even where the methods agree. A rule that we built on such steps called 22 of 50 published cases of selective deposition rightly (44%), where always saying “no selectivity” gets 25."], "members": [{"member": "amorphous HfO₂ with 6.7 OH per nm²", "note": "Hf(NMe₂)₄ → HfC₈H₂₄N₄(H)*, with what it took from the face in brackets. Its top is a constrained structure, and no saddle.", "r²SCAN+rVV10": -0.66, "rev-vdW-DF2": -0.23, "optB88-vdW": -0.71, "HSE06-D3(BJ)": -0.42, "ωB97M-V": -0.93}, {"member": "bare W(110)", "note": "Hf(NMe₂)₄ → C₈H₂₃HfN₄* + H*, by C–H scission. Its product has a HfC₈H₂₃N₄ with no bond to the face or the layer. Whether that would stay wasn't calculated.", "r²SCAN+rVV10": 1.0, "rev-vdW-DF2": 1.36, "optB88-vdW": 0.99}]}]}